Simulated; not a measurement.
{"property": "segregation of a dopant, solute or vacancy to a planar fault", "host": "CdTe", "host_structure": "zinc-blende", "fault": "intrinsic stacking fault on (1 1 1)", "guest": "Cu on a site of Cd, at a charge of −1", "series": ["Guests on sites of Cd at the intrinsic stacking fault on (1 1 1) in zinc-blende CdTe"], "definition": "A segregation energy is that of the cell with the guest at a site, less that with it at the reference, 8.1 Å from the fault's middle. A negative one means that the fault binds the guest. The cell has a uniform background of opposite charge, and no free carriers. The record is for this charge alone, which needn't be the stable one. The fault is polar: in r²SCAN an electron's potential energy steps by +0.015 eV across it, as the height rises towards the cation face. So a negative guest lies 0.015 eV higher anywhere above the fault, until free carriers screen the step. Its energies are shifted to count from the crystal on the other side, with the repeated cell's own field taken out. Every method takes r²SCAN's step, so they agree more than they otherwise would.", "method": "r²SCAN, with plane waves and PAW, in a fixed periodic cell of 120 sites, in which the faults lie 19 Å apart and the guest 16.1 Å from its images. The learned potential PET-MAD, which knows no charge, relaxed 20 starts, with the guest or its neighbours pushed off each site. r²SCAN relaxed every atom, from each ideal site, shaken and without symmetry. The plane waves faded out smoothly about a cutoff of 450 eV, with Gaussian smearing of 0.01 eV, and energies are taken to zero width. The k-mesh was 2×2×1, shifted off Γ. The DFT code's search for lower electronic states ran on each final structure, and included magnetic ones. HSE06 and PBEsol repeated the main sites as single points on r²SCAN's structures, at 360 and 360 eV. The structures were scaled by 0.990 for PBEsol, which brings the pure host to that functional's own volume. There is no spin–orbit coupling, and no vibration or temperature. Neighbours are listed out to 3.46 Å, or to 1.22 times the nearest one's distance if that is more.", "known_errors": "No segregation energy has been checked against a measurement. Wider or longer cells moved ten guests' energies by 0.003 eV (3%) on average, and at most by 0.019. A search with about three times the starts, and harder shakes, changed one of 32 cases drawn at random by over 0.01 eV: an interstitial H, by 0.08. None of those guests had a lone pair.", "segregation_energy_on_the_site_nearest_the_fault's_middle_eV": {"r2SCAN": 0.039, "HSE06": 0.032, "PBEsol": 0.04}, "agreement": "The methods agree on the sign. They span 0.008, or 22% of their mean size.", "lowest_site_near_the_fault": {"height_ang": 4.27, "segregation_energy_eV": {"r2SCAN": 0.023, "HSE06": 0.021, "PBEsol": 0.022}}, "sites": [{"height_ang": 0.48, "segregation_energy_eV": {"r2SCAN": 0.039, "HSE06": 0.032, "PBEsol": 0.04}, "r2SCAN": {"without_the_guest": {"stacking": "hexagonal", "neighbours_ang": "4 Te at 2.842", "bader_charge_e": 0.63}, "neighbours_ang": "4 Te at 2.614", "move_off_the_site_ang": 0.01, "bader_charge_e": 0.25, "gap_on_a_mesh_that_misses_the_band_edges_eV": 1.76}}, {"height_ang": -3.32, "segregation_energy_eV": {"r2SCAN": 0.024, "HSE06": 0.018, "PBEsol": 0.026}, "r2SCAN": {"without_the_guest": {"stacking": "hexagonal", "neighbours_ang": "4 Te at 2.842", "bader_charge_e": 0.62}, "neighbours_ang": "3 Te at 2.611, 1 Te at 2.623", "move_off_the_site_ang": 0.0, "bader_charge_e": 0.25, "gap_on_a_mesh_that_misses_the_band_edges_eV": 1.8}}, {"height_ang": 4.27, "segregation_energy_eV": {"r2SCAN": 0.023, "HSE06": 0.021, "PBEsol": 0.022}, "r2SCAN": {"without_the_guest": {"stacking": "cubic", "neighbours_ang": "4 Te at 2.840", "bader_charge_e": 0.62}, "neighbours_ang": "1 Te at 2.606, 3 Te at 2.611", "move_off_the_site_ang": 0.01, "bader_charge_e": 0.25, "gap_on_a_mesh_that_misses_the_band_edges_eV": 1.78}}, {"height_ang": -7.11, "segregation_energy_eV": {"r2SCAN": 0.001}, "r2SCAN": {"without_the_guest": {"stacking": "cubic", "neighbours_ang": "4 Te at 2.839", "bader_charge_e": 0.62}, "neighbours_ang": "4 Te at 2.611", "move_off_the_site_ang": 0.0, "bader_charge_e": 0.25, "gap_on_a_mesh_that_misses_the_band_edges_eV": 1.85}}, {"height_ang": 8.05, "role": "the reference", "stands_at_eV": 0.015, "r2SCAN": {"without_the_guest": {"stacking": "cubic", "neighbours_ang": "4 Te at 2.839", "bader_charge_e": 0.62}, "neighbours_ang": "4 Te at 2.610", "move_off_the_site_ang": 0.0, "bader_charge_e": 0.25, "gap_on_a_mesh_that_misses_the_band_edges_eV": 1.82}}], "clean_fault_r2SCAN": {"energy_mJ_per_m2": 9.3, "expansion_along_the_normal_ang": 0.017, "volume_for_each_site_ang3": 35.28}, "perfect_crystal_r2SCAN": {"space_group": "F-43m (216)", "unstrained_cell_to_which_the_indices_refer": {"a_ang": 6.558, "b_ang": 6.558, "c_ang": 6.558, "alpha": 90.0, "beta": 90.0, "gamma": 90.0}, "bulk_modulus_at_fixed_shape_and_sites_GPa": 40, "unstrained_gap_eV": 1.17}, "structures_r2SCAN": {"about": "The atoms are those nearest the guest, in Å from it, with z along the fault's normal.", "cell_ang": [[13.911, -8.031, 0.0], [0.0, 16.063, 0.0], [0.0, 0.0, 18.946]], "at_a_height_of_0.48_ang": ["Cu 0.000 0.000 0.000", "Te -2.128 -1.233 -0.880", "Te 0.003 2.459 -0.881", "Te 2.132 -1.232 -0.880", "Te 0.005 -0.001 2.616", "Cd -2.233 -1.292 3.733", "Cd -2.237 3.949 -0.038", "Cd -4.540 -0.039 -0.037", "Cd 2.243 3.949 -0.038", "Cd 0.003 2.583 3.734", "Cd -2.289 -1.324 -3.693", "Cd 2.243 -1.294 3.733", "Cd -2.299 -3.918 -0.036", "Cd 0.005 2.647 -3.694", "Cd 4.545 -0.040 -0.040", "Cd 2.305 -3.917 -0.038", "Cd 2.299 -1.324 -3.692", "Te 0.005 -0.001 -4.754"], "at_the_reference": ["Cu 0.000 0.000 0.000", "Te 0.000 0.000 2.609", "Te 2.133 1.231 -0.866", "Te -2.133 1.231 -0.866", "Te 0.000 -2.463 -0.866", "Cd -2.237 -1.292 3.726", "Cd 0.000 2.583 3.726", "Cd -2.301 1.328 -3.674", "Cd 2.302 1.329 -3.674", "Cd 2.238 -1.292 3.726", "Cd 0.000 -2.659 -3.674", "Cd -2.305 3.915 -0.029", "Cd 2.306 3.915 -0.029", "Cd 4.544 0.038 -0.029", "Cd -2.238 -3.955 -0.030", "Cd 2.239 -3.954 -0.030", "Cd -4.543 0.038 -0.030"]}, "run_times": ["r²SCAN relaxation of the perfect crystal, in the DFT code (2 atoms): 9 s on 8 vCPUs (AMD EPYC).", "r²SCAN relaxation of a fault, with single points of it and of the perfect crystal, in the DFT code, 2 runs (10 to 28 atoms): 30 to 155 s each on 16 vCPUs (AMD EPYC).", "a search of a guest's sites and forms on the learned potential PET-MAD (120 atoms): 47 s on 16 vCPUs (Intel Xeon).", "r²SCAN runs of the wide cell without a guest, in the DFT code, 2 runs (120 atoms): 57 to 125 s each on 16 vCPUs (AMD EPYC, AMD EPYC 9755).", "r²SCAN relaxation and single point of a guest at one site, in the DFT code, 5 runs (120 atoms): 281 to 1,038 s each on 16 vCPUs (AMD EPYC, AMD EPYC 9755, AMD EPYC 9R45, Intel Xeon).", "HSE06 single points on r²SCAN's structures, in the DFT code (120 atoms): 101 s on one H100.", "PBEsol search for the perfect crystal's volume, in the DFT code (2 atoms): 4 s on 8 vCPUs (AMD EPYC).", "PBEsol single points on r²SCAN's structures, in the DFT code, 4 runs (120 atoms): 246 to 324 s each on 16 vCPUs (AMD EPYC 9755)."]}